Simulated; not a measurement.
{"film": "amorphous In–Ga–Zn oxide (In:Ga:Zn = 1:3:6)", "defect": "one Cl in place of an O", "series": "Cl atoms in place of O in amorphous In–Ga–Zn oxide (In:Ga:Zn = 1:3:6), from site to site", "method": "Plane-wave PAW DFT in our DFT code, at the one k-point (¼, ¼, ¼) and at the film's own fixed lattice. r²SCAN found the structures, with the middle of a smooth cutoff at 330 eV in the searches and then at 540 eV. HSE06, DD-PBE0 and HISS are single points at those structures, at 510 eV. DD-PBE0 has 1/ε∞ = 0.288 of exact exchange, by the film's calculated ε∞, and HISS is a double range-separated hybrid. An even number of electrons was relaxed without spin, and then tested for a lower magnetic state in r²SCAN, but not in the hybrids. \"HSE06, relaxed\" is no single point, but has each structure converged again in HSE06. At each charge DFT relaxed starting structures about the site. Where a first round of those gave a form of the wanted sort, with an even number of electrons, a learned potential proposed more. The lowest form of that sort was taken, which needn't be the lowest in the cell. Where hops were searched, it then settled, step by step, into any lower minimum that it reaches with its charge kept, either over less than 0.2 eV or, if that minimum is no hop away, by a way no higher than its lowest hop. The film wasn't annealed about it. At +1 it's the ion Cl⁻ at the chosen O's site, or within 2.5 Å of it. At −1, r²SCAN searched for a form that traps two further electrons on metals, of which one lies within 4.2 Å of that site or of the ion. Where there is none, or the level (+1/−1) lies over the conduction edge, it's a shallow donor as far as this search shows, and any such trap is at most metastable. Its starts had the ion at or beside its site, so that form and level are for an ion that has had no time to diffuse away. Parting into a neutral vacancy and a distant ion is often lower, and is estimated apart, where both were calculated. That adds the vacancy's formation energy to that of the added ion that is its cell's lowest in r²SCAN, with no interaction or barrier. Charge 0 wasn't searched, since all three traps of one electron that we tested gave it to the band in a larger cell. A hop moves the defect by over 1.5 Å, or changes which anions are bonded to each other. It keeps its charge all the way, and in r²SCAN has a barrier back of at least 0.15 eV. Ways on which the charge leaves for a band weren't aimed at, and don't count. A move of under 2.5 Å counts only if the ion both loses a metal and gains one. Changing places with an O was hardly searched. A hop may only cross the void that it's in, and leaving that can take several times as much, so the lowest doesn't show how mobile it is. Its hops were aimed at places between the film's atoms. Most leave its own site vacant, though an O may move in. Those by way of a second vacancy, which may be far lower, weren't searched. A hop's barrier is r²SCAN's highest saddle over the start, with no zero-point energy or correction for images. Where it has several, those within 0.1 eV of that one were tested too, and some lower ones, as where its prefactor is large. Its rate adds the waiting time over any of them that lengthens the wait by a quarter or more in some method. An untested one may still be the slowest. A rate is along that one way, and counts no time in any minimum but the start. A hop's end may fall further. A single hop may be undone, so these aren't the activation energies of diffusion. Climbing-image nudged elastic bands (NEBs) ran towards the likeliest neighbouring minima. A saddle was sought at each hump, and any that converged was relaxed down both sides, until saddles, or NEBs with no hump, joined the two ends, or a few rounds had run. The lowest hops found are given, with each sort of end in turn. Rates are from harmonic transition-state theory with quantum modes and no thermal expansion, times Skodje and Truhlar's tunnelling factor for a parabolic barrier. A prefactor is one saddle's rate divided by exp(−barrier/kT), so it includes the zero-point energy, which the barrier leaves out. Every method's rate has r²SCAN's prefactor, in which any other mode within 15 cm⁻¹ of zero counts as 15. The modes are the whole cell's, at the lower cutoff. Structures and charges are r²SCAN's. A way that was still unjoined after a few rounds of NEBs was dropped, unless those put it under every joined hop, in which case more were run. In, Ga and Zn count as bonded to O, F or N within 2.65, 2.35 and 2.5 Å, and to Cl within 0.35 more. Two anions are bonded within 2.1 Å, or 2.3 with Cl. A metal's count of O leaves out an added O₂. Its bond to O is broken or made if it passes that length by 0.15 Å on both sides.", "film's_making": "The film is modelled by 8 cubic, periodic and stoichiometric cells of 154 atoms, with no surface and no hydrogen of their own. A learned potential cooled each from a melt, at 10 K/ps from 1,900 to 700 K, at no pressure. r²SCAN relaxed the cells to zero pressure, though a cube keeps a shear stress of about 1 GPa, and aged them: it put a vacancy (neutral, and +2) or a proton at each O, or a hydride beside each metal atom, relaxed, undid that and relaxed again, and kept any form that was over 0.04 eV lower with no O–O or metal–metal bond. A wider search can still find lower ones. A sputtered or ALD film isn't made so, and its structure may differ.", "known_errors": "At 14 sites of seven such defects in two compositions, r²SCAN's search was repeated with about twice the starts and paths. Two, of F and Cl in an O's place, found lower starts and hadn't ended. Of the others' 14 lowest barriers, eight stayed within 0.05 eV, and six fell, by 3 to 23%, so a lower hop is often missed. Converged again in cells four times as large, in r²SCAN at the lower cutoff, 13 barriers moved by 0.06 eV (root mean square; 4% of their mean), and one of them by about 20%. Another, which moves 26 atoms, didn't converge there. At the same structures, 94 r²SCAN barriers, none of them O₂'s, differed in VASP by 0.05 eV (root mean square; 4% of their mean), and the oxide ion's by 9%. Against the RPA at the same structures, 131 barriers of F, Cl, N₂ and the oxide ion differed by 8% in r²SCAN, 4% in HSE06, 5% in DD-PBE0 and 14% in HISS (root mean squares, over their mean of 1.3 eV). These defects' prefactors weren't tested, and nor was the harmonic approximation.", "lab_check": "We know of no measured barrier or rate that is surely this defect's, so these values are unchecked.", "cell": {"atoms": "In7 Ga21 Zn42 O84", "side_Å": 12.38, "film's_density_g/cm³": 5.44}, "site": "cell 2, site 80 (InGaZn2), an O that was chosen at random, apart from its cell's others", "charges": [{"charge": "+1", "start": {"it_is": "a chloride ion", "its_anions": [{"atom": "Cl", "its_metals_(and_how_many_O_each_has)": "Zn at 2.35 Å (3 O), Zn at 2.55 Å (3 O), Ga at 2.63 Å (4 O), In at 2.78 Å (4 O)", "Bader_charge_e": -0.67}]}, "search": "18 relaxations at neighbouring places, 19 NEBs and 17 saddles, some of which may be the same", "hops": [{"hop": "Cl moves to another place", "its_move_Å": 2.97, "its_metals": {"kept": "InZn", "lost": "GaZn", "gained": "Zn"}, "from_its_site_at_the_start_and_the_end_Å": [0.4, 2.9], "an_O_ends_within_1_Å_of_where_it_was": false, "saddles_on_the_way": 4, "at_the_highest": "a rearrangement on the way", "film's_change": {"furthest_move": "Cl by 2.97 Å", "move_over_0.5_Å": "1 Cl, 9 O, 1 In and 5 Zn", "bonds_broken": "1 In–O, 2 Ga–O and 8 Zn–O", "bonds_made": "1 In–O and 9 Zn–O"}, "saddle": {"its_unstable_mode_moves_most": "O", "its_anions": [{"atom": "Cl", "its_metals_(and_how_many_O_each_has)": "Zn at 2.47 Å (3 O), Zn at 2.52 Å (4 O), In at 2.54 Å (5 O), Zn at 2.75 Å (4 O)", "Bader_charge_e": -0.66}], "moving_O's_metals": "Zn at 1.88 Å (4 O), Zn at 1.89 Å (3 O), Zn at 2.01 Å (4 O)", "atoms_within_3.5_Å_of_the_moving_O_xyz": "O 0.00 0.00 0.00; Zn -0.41 0.50 -1.77; Zn 1.06 1.25 0.94; Zn -0.88 -1.80 -0.02; Zn 2.72 -0.60 -0.78; O -0.79 -2.03 1.93; Zn -2.90 0.15 0.23; O -2.55 -1.33 -0.85; O 2.86 1.05 0.16; O 1.12 1.88 -2.27; Cl 0.27 0.46 3.14; O 2.22 -2.28 0.38; Zn 1.14 -2.21 2.05; O -2.11 1.23 -2.24; O -0.18 -3.26 -1.08; O 0.09 -0.41 -3.42", "imaginary_wavenumber_cm⁻¹": 90}, "end": {"it_is": "a chloride ion", "its_anions": [{"atom": "Cl", "its_metals_(and_how_many_O_each_has)": "Zn at 2.38 Å (3 O), Zn at 2.51 Å (3 O), In at 2.70 Å (5 O)", "Bader_charge_e": -0.66}]}, "end_over_the_start_eV": {"r²SCAN": 0.35, "HSE06": 0.33, "DD-PBE0": 0.29, "HISS": 0.1}, "barrier_eV": {"r²SCAN": 0.63, "HSE06": 0.61, "DD-PBE0": 0.59, "HISS": 0.46, "HSE06, relaxed": 0.61}, "barrier's_range_across_methods": {"eV": 0.17, "percent_of_their_mean": 30}, "repeats": [{"method": "r²SCAN in VASP 6.6.1, with its usual PAW potentials (In_d, Ga_d, Zn, O and Cl), at 600 eV and at the same k-point and structures. Where a filled level lies within 0.5 eV of the conduction edge, the lower of a singlet and a triplet is taken. A charged cell's PBEsol start warns of BRMIX, as it begins from neutral atoms.", "barrier_eV": 0.73}], "zero-point_change_eV": 0.06, "rates": {"100 °C": {"prefactor_THz": 0.57, "log10_of_the_rate_per_second": {"r²SCAN": 3.2, "HSE06": 3.5, "DD-PBE0": 3.8, "HISS": 5.6, "HSE06, relaxed": 3.5}, "range_in_decades": 2.3}, "250 °C": {"prefactor_THz": 0.83, "log10_of_the_rate_per_second": {"r²SCAN": 5.8, "HSE06": 6.0, "DD-PBE0": 6.3, "HISS": 7.5, "HSE06, relaxed": 6.0}, "range_in_decades": 1.6}, "400 °C": {"prefactor_THz": 0.97, "log10_of_the_rate_per_second": {"r²SCAN": 7.3, "HSE06": 7.4, "DD-PBE0": 7.6, "HISS": 8.6, "HSE06, relaxed": 7.4}, "range_in_decades": 1.3}}, "notes": ["At the end, relaxing in HSE06 led to another structure, with a move of 0.6 Å, so that has no value.", "Much of the cell rearranges on the way, so its barrier and prefactor may depend strongly on the cell's size."]}], "barriers_of_the_other_hops_that_were_found,_in_r²SCAN_at_the_lower_cutoff_eV": [1.1, 1.79, 2.22]}], "note_on_the_runs": "A run of rough relaxations has up to four, with the time of all and the steps of the longest.", "run_times": ["rough r²SCAN relaxations of a search, in our DFT code, 5 runs (154 atoms): 290 to 1,443 s each on 4 vCPUs (AMD EPYC, AMD EPYC 9755, Intel Xeon).", "rough r²SCAN bands, with their saddles and descents, in our DFT code, 19 runs (154 atoms): 163 to 2,315 s each on 4 vCPUs (AMD EPYC, AMD EPYC 9755, Intel Xeon).", "r²SCAN saddle search and single point, in our DFT code (154 atoms): 189 s on 8 vCPUs (AMD EPYC).", "single points in HSE06, DD-PBE0, HISS, with the search for lower states, in our DFT code, 2 runs (154 atoms): 37 to 40 s each on one H100.", "HSE06 saddle search and single point, in our DFT code (154 atoms): 28 s on one H100.", "r²SCAN relaxation and single point, in our DFT code (154 atoms): 232 s on 8 vCPUs (AMD EPYC 9755).", "HSE06 relaxation and single point, in our DFT code (154 atoms): 23 s on one H100.", "the whole cell's rough r²SCAN force constants, by finite differences, in our DFT code, 4 runs (154 atoms): 145 to 221 s each on one H100.", "single points in r²SCAN, HSE06, DD-PBE0, HISS, with the search for lower states, in our DFT code, 3 runs (154 atoms): 39 to 48 s each on one H100."]}